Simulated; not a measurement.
{"material": "P6₃22 SrTa₄O₁₁(11-20) on P6₃/mmc MoTe₂(0001)", "family": "junctions of semiconductors and insulators", "design": {"substrate": "MoTe2", "film": "SrTa4O11", "fit": 1}, "method": "One abrupt interface between two stoichiometric slabs in vacuum, at 0 K, with the film strained to the substrate. Indices are on the axes of each space group's standard setting. Each crystal was relaxed beforehand in r²SCAN+rVV10 in VASP. The learned potential PET-MAD ranked its faces and endings, and with D3 chose the arrangement, and but for magnetic metals and some other magnets set the film's thinning and inner displacements and each slab's far face, which DFT holds as they are. r²SCAN+rVV10 in our DFT code (PAW, 480 eV, dipole correction) relaxed up to 6 Å on each side of the interface, and the same atoms of each slab alone, for up to three pairs of endings. The values are those of the pair with the highest work of separation less the cost of its two cuts, which is the potential's less what the bare slabs gain in DFT. That pair's bare film is then compared, by its shape, with a table, made once beforehand, of the substrates that this library's calculations relaxed for the same cut of its face. Here the most like of them lies clearly above the lowest in a cell that tiles this one, of those with no more paired anions. So the film is also started from that lowest slab, strained to fit, and relaxed and run in the same way as the search's. It ends 0.23 J/m² lower, so the work of separation, the film's bare levels and the dipole are that film's. The field that carries the film's band edges to the interface in the joined cell is still fitted with the search's own film. Band edges are those of the unstrained bulk crystals in HSE06, plus any spin–orbit shift, lined up by the atoms' potentials in each slab's middle, and followed to the interface along any field there. The spin–orbit shifts of MoTe₂ and SrTa₄O₁₁ are from r²SCAN in VASP.", "check_against_measurements": {"summary": "The valence offsets were compared with published measurements on 103 pairs, whatever face was measured, and the conduction offsets on 40, many of them derived from measured gaps. They were 0.91 and 0.93 eV off (root mean square). Half of the valence offsets were within 0.38 eV, but 19 missed by over 1 eV, and the worst by 3.9 eV. Sorted afterwards, those with a face that is said to be made neutral by a partly filled plane, or with a warning of a field, did no better than predicting no change, and those with a gap of over 6 eV were about 1.2 eV off. The work and the dipole are unchecked. About a fifth of the library was added after this comparison: most of its magnets, ordered alloys and semimetals, every crystal of over 24 atoms, and those with Pr, Nd or a noble gas.", "properties": {"valence offset": {"bar": "missed, with a mean error in a change of 0.92 eV, against a bar of 0.35 and 1.76 for predicting no change", "least_change_taken_as_resolved": "0.95 eV"}, "conduction offset": {"bar": "missed, with a mean error in a change of 0.70 eV, against a bar of 0.35 and 1.42 for predicting no change", "least_change_taken_as_resolved": "0.95 eV"}}}, "warnings": ["Only those faces of SrTa₄O₁₁ that have small cells were tried, so it may have one of lower energy.", "Nothing tests how far the two crystals would react in time, or whether this interface could be grown. Other faces, endings or oxygen contents can give very different values."], "caution": "Some of these results are doubtful; see the notes after them.", "substrate": {"formula": "MoTe2", "space_group": "P6_3/mmc", "lattice_lengths_A": [3.546, 3.546, 14.239], "face": "(0001)", "cells_in_the_ending": 1, "outer_planes_before_relaxing": "Te, Mo at 1.8 Å", "on_the_relaxed_bare_face": "each element's outermost atom lies at a depth of 0.0 Å for Te and 1.8 Å for Mo", "hse06_gap_eV": 1.19, "r2scan_rvv10_gap_without_spin_orbit_coupling_eV": 0.9, "spin_orbit_coupling_included": true, "bare_ionisation_energy_eV": 5.14, "bare_electron_affinity_eV": 3.95}, "film": {"formula": "SrTa4O11", "space_group": "P6_322", "lattice_lengths_A": [6.243, 6.243, 12.349], "face": "(11-20)", "cells_in_the_ending": 1, "outer_planes_before_relaxing": "TaO₄, Sr₂Ta₂O₄ at 0.9 Å, TaO₄ at 1.6 Å, Ta₂O₂ at 1.9 Å (the cut goes through a plane of Ta₃O₆, and leaves it partly filled, with TaO₄)", "on_the_relaxed_bare_face": "each element's outermost atom lies at a depth of 0.0 Å for O, 1.2 Å for Ta and 1.5 Å for Sr", "note": "The lattice lengths are the unstrained crystal's, and the bare levels the strained film's.", "hse06_gap_eV": 4.9, "r2scan_rvv10_gap_without_spin_orbit_coupling_eV": 4.09, "spin_orbit_coupling_included": true, "bare_ionisation_energy_eV": 7.54, "bare_electron_affinity_eV": 2.64}, "fit": "1 cell of SrTa₄O₁₁(11-20) on 12 of MoTe₂(0001), with [1-100] along [1-210], in 130.7 Å² and 336 atoms; the film is strained by −0.5% and −1.6% in the plane and +1.6% along its normal", "values": {"valence_offset_eV": null, "conduction_offset_eV": null, "work_of_separation_J_per_m2": null, "shortest_distance_across_A": 2.96, "interface_dipole_eV": null, "alignment": null}, "standard_errors": {"valence_offset_eV": null, "conduction_offset_eV": null, "work_of_separation_J_per_m2": null, "shortest_distance_across_A": 0.03, "interface_dipole_eV": null}, "definitions": {"valence_offset_eV": "The film's valence edge less the substrate's.", "conduction_offset_eV": "The film's conduction edge less the substrate's.", "work_of_separation_J_per_m2": "The energy to part the interface into two relaxed slabs, with the film still strained.", "shortest_distance_across_A": "The shortest distance between an atom of the substrate and one of the film.", "interface_dipole_eV": "How far joining raises the film's levels against the substrate's, from where a common vacuum level puts them.", "standard_errors": "Rough allowances for tied endings or joined cells, a field in a slab, charge in r²SCAN's bands or a semimetal's gap on the k-mesh. They aren't statistical, and leave out the method's own error."}, "search": ["MoTe₂ ends, before relaxing and in one cell of its face, in Te, Mo at 1.8 Å", "SrTa₄O₁₁ ends, before relaxing and in one cell of its face, in TaO₄, Sr₂Ta₂O₄ at 0.9 Å, TaO₄ at 1.6 Å, Ta₂O₂ at 1.9 Å (the cut goes through a plane of Ta₃O₆, and leaves it partly filled, with TaO₄)", "SrTa₄O₁₁ is chiral, and the search may have laid it in either hand"], "other_endings": ["with SrTa₄O₁₁ ending in Ta₂O₂, O₆ at 0.6 Å, Ta₃O₂ at 1.2 Å, O₄ at 1.5 Å (the cut goes through a plane of Ta₃O₄, and leaves it partly filled, with Ta₂O₂), the search's own cells rank 0.02 J/m² behind in the same DFT, and that pair was taken no further", "with SrTa₄O₁₁ ending in O₃, Ta₃O₂ at 0.5 Å, O₄ at 0.9 Å, Sr₂Ta₂O₄ at 1.5 Å (the cut goes through a plane of O₆, and leaves it partly filled, with O₃), the search's own cells rank 0.13 J/m² behind in the same DFT, and that pair was taken no further", "another pair of endings ties with the first, in this ranking or in the potential's alone, so its values could have come first"], "bonding": "shortest distance across 2.96 Å (O–Te, the film's atom first); contacts within 1.17 times their covalent radii and 0.7 Å of both atoms' shortest: Ta–Te 0.8 per nm² at 3.12 Å, Sr–Te 1.5 per nm² at 3.44–3.58 Å", "structure": {"cell_A": [[-5.319, -9.212, 0.0], [10.637, -6.142, 0.0], [0.0, 0.0, 60.48]], "symbols": "Te Mo Te Te Mo Te Te Mo Te Te Mo Te Te Mo Te Te Mo Te Te Mo Te Te Mo Te Te Mo Te Te Mo Te Te Mo Te Te Mo Te Te Mo Te Te Mo Te Te Mo Te Te Mo Te Te Mo Te Te Mo Te Te Mo Te Te Mo Te Te Mo Te Te Mo Te Te Mo Te Te Mo Te Te Mo Te Te Mo Te Te Mo Te Te Mo Te Te Mo Te Te Mo Te Te Mo Te Te Mo Te Te Mo Te Te Mo Te Te Mo Te Te Mo Te Te Mo Te Te Mo Te Te Mo Te Te Mo Te Te Mo Te Te Mo Te Te Mo Te Te Mo Te Te Mo Te Te Mo Te Te Mo Te Te Mo Te O O Ta Ta O O O O O O Ta Ta O O Ta O O O O Sr Sr Ta Ta O O O O O O O O Ta O O Ta Ta O O O O O O Ta Ta O O Ta O O O O Sr Sr Ta Ta O O O O O O O O Ta O O Ta Ta O O O O O O Ta Ta O O Ta O O O O Sr Sr Ta Ta O O O O O O O O Ta O O Ta Ta O O O O O O Ta Ta O O Ta O O O O Sr Sr Ta Ta O O O O O O O O Ta O O Ta Ta O O O O O O Ta Ta O O Ta O O O O Sr Sr Ta Ta O O O O O O O O Ta O O Ta Ta O O O O O O Ta Ta O O Ta O O O O Sr Sr Ta Ta O O O O O O O O Ta", "substrate_atoms": 144, "positions_from_the_learned_potential_A": [[-0.0, -8.19, 6.78], [-1.78, -7.16, 8.57], [-0.01, -8.19, 10.36], [-1.77, -7.17, 13.84], [-0.0, -8.19, 15.64], [-1.77, -7.17, 17.43], [-0.0, -8.19, 20.96], [-1.77, -7.17, 22.76], [-0.0, -8.19, 24.55], [-1.77, -7.17, 28.04], [-0.01, -8.2, 29.85], [-1.79, -7.15, 31.64], [-1.78, -5.12, 6.78], [7.08, -10.24, 8.57], [-1.78, -5.12, 10.36], [7.09, -10.24, 13.84], [-1.77, -5.12, 15.64], [7.09, -10.24, 17.43], [-1.77, -5.12, 20.96], [7.09, -10.24, 22.76], [-1.77, -5.12, 24.55], [7.1, -10.24, 28.01], [-1.77, -5.12, 29.82], [7.11, -10.22, 31.6], [5.31, -11.26, 6.78], [3.54, -10.24, 8.57], [5.31, -11.26, 10.36], [3.55, -10.24, 13.84], [5.32, -11.26, 15.64], [3.55, -10.24, 17.43], [5.32, -11.26, 20.96], [3.55, -10.24, 22.76], [5.32, -11.26, 24.55], [3.54, -10.23, 28.03], [5.33, -11.24, 29.82], [3.57, -10.23, 31.64], [3.54, -8.19, 6.78], [1.77, -7.16, 8.57], [3.54, -8.19, 10.36], [1.77, -7.17, 13.84], [3.55, -8.19, 15.64], [1.77, -7.17, 17.43], [3.55, -8.19, 20.96], [1.77, -7.17, 22.76], [3.55, -8.19, 24.55], [1.76, -7.17, 28.05], [3.54, -8.2, 29.82], [1.77, -7.19, 31.64], [1.77, -5.12, 6.78], [-0.01, -4.09, 8.57], [1.77, -5.12, 10.36], [-0.0, -4.09, 13.84], [1.77, -5.12, 15.64], [-0.0, -4.09, 17.43], [1.77, -5.12, 20.96], [-0.0, -4.09, 22.76], [1.77, -5.12, 24.55], [0.01, -4.1, 28.03], [1.75, -5.14, 29.85], [-0.04, -4.09, 31.62], [-0.0, -2.05, 6.78], [8.86, -7.16, 8.57], [-0.01, -2.05, 10.36], [8.86, -7.17, 13.84], [-0.0, -2.05, 15.64], [8.86, -7.17, 17.43], [-0.0, -2.05, 20.96], [8.86, -7.17, 22.76], [-0.0, -2.05, 24.55], [8.89, -7.16, 28.01], [-0.01, -2.05, 29.83], [8.87, -7.16, 31.61], [7.09, -8.19, 6.78], [5.31, -7.16, 8.57], [7.09, -8.19, 10.36], [5.32, -7.17, 13.84], [7.09, -8.19, 15.64], [5.32, -7.17, 17.43], [7.09, -8.19, 20.96], [5.32, -7.17, 22.76], [7.09, -8.19, 24.55], [5.32, -7.16, 28.03], [7.12, -8.19, 29.79], [5.34, -7.2, 31.58], [5.31, -5.12, 6.78], [3.54, -4.09, 8.57], [5.31, -5.12, 10.36], [3.55, -4.09, 13.84], [5.32, -5.12, 15.64], [3.55, -4.09, 17.43], [5.32, -5.12, 20.96], [3.55, -4.09, 22.76], [5.32, -5.12, 24.55], [3.55, -4.1, 28.07], [5.36, -5.13, 29.84], [3.56, -4.14, 31.58], [3.54, -2.05, 6.78], [1.77, -1.02, 8.57], [3.54, -2.05, 10.36], [1.77, -1.02, 13.84], [-1.77, -11.26, 15.64], [1.77, -1.02, 17.43], [-1.77, -11.26, 20.96], [1.77, -1.02, 22.76], [-1.77, -11.26, 24.55], [-3.53, -10.23, 28.06], [-1.75, -11.25, 29.86], [-3.56, -10.22, 31.6], [-3.55, -8.19, 6.78], [5.31, -13.31, 8.57], [-3.55, -8.19, 10.36], [5.32, -13.31, 13.84], [-3.55, -8.19, 15.64], [5.32, -13.31, 17.43], [-3.55, -8.19, 20.96], [5.32, -13.31, 22.76], [-3.55, -8.19, 24.55], [5.34, -13.29, 28.03], [-3.55, -8.16, 29.84], [5.33, -13.27, 31.63], [8.86, -5.12, 6.78], [7.08, -4.09, 8.57], [8.86, -5.12, 10.36], [7.09, -4.09, 13.84], [3.55, -14.33, 15.64], [7.09, -4.09, 17.43], [3.55, -14.33, 20.96], [7.09, -4.09, 22.76], [3.55, -14.33, 24.55], [1.79, -13.29, 28.04], [3.57, -14.32, 29.82], [1.83, -13.3, 31.61], [1.77, -11.26, 6.78], [-0.01, -10.24, 8.57], [1.77, -11.26, 10.36], [-0.0, -10.24, 13.84], [1.77, -11.26, 15.64], [-0.0, -10.24, 17.43], [1.77, -11.26, 20.96], [-0.0, -10.24, 22.76], [1.77, -11.26, 24.55], [0.0, -10.24, 28.06], [1.78, -11.24, 29.85], [0.01, -10.23, 31.66], [0.88, -7.17, 53.7], [0.99, -12.02, 53.69], [2.01, -7.93, 52.55], [-0.15, -11.27, 52.55], [0.92, -9.6, 52.22], [-1.8, -10.29, 52.72], [3.65, -8.93, 52.71], [3.85, -14.5, 53.05], [-1.99, -4.66, 53.06], [8.89, -8.04, 52.47], [7.97, -9.58, 51.91], [9.84, -6.52, 51.91], [6.2, -9.12, 52.06], [0.97, -0.85, 52.07], [6.26, -12.66, 51.22], [2.8, -6.37, 51.69], [4.37, -3.64, 51.72], [5.0, -11.47, 51.92], [-3.13, -7.72, 51.93], [2.78, -12.58, 52.02], [-0.93, -6.59, 52.06], [-2.65, -9.71, 51.06], [4.49, -9.49, 51.05], [4.87, -13.94, 50.81], [1.15, -7.74, 50.77], [0.66, -11.45, 50.76], [-3.0, -5.23, 50.81], [-0.98, -9.0, 50.4], [2.82, -10.2, 50.4], [9.47, -6.85, 49.98], [8.34, -9.25, 49.98], [0.92, -9.6, 49.96], [3.04, -2.08, 50.05], [4.15, -7.92, 50.03], [4.57, -3.42, 49.82], [2.56, -6.64, 49.78], [3.59, -5.01, 49.53], [0.98, -5.63, 49.33], [6.21, -4.33, 49.33], [5.67, -10.04, 49.48], [-3.81, -9.16, 49.49], [6.27, -12.67, 49.23], [5.22, -14.38, 48.82], [7.29, -10.93, 48.82], [3.48, -13.66, 48.64], [-1.6, -5.5, 48.64], [8.91, -8.05, 48.53], [0.19, -10.65, 48.49], [1.71, -8.45, 48.54], [7.43, -6.83, 48.26], [-0.23, -3.12, 48.27], [5.3, -8.08, 47.78], [1.9, -1.88, 47.78], [0.07, -5.01, 47.75], [7.12, -4.94, 47.75], [7.61, -9.33, 47.69], [4.11, -3.26, 47.74], [3.09, -6.7, 47.73], [10.22, -6.76, 47.69], [1.79, -4.31, 47.08], [5.4, -5.64, 47.09], [6.89, -11.48, 46.94], [5.62, -13.83, 46.93], [3.6, -4.97, 46.75], [0.42, -6.66, 46.74], [1.45, -12.5, 46.74], [1.89, -7.92, 46.56], [-0.02, -11.24, 46.56], [0.94, -9.58, 46.23], [-1.71, -10.35, 46.13], [3.58, -8.81, 46.13], [8.26, -5.38, 46.14], [-1.07, -4.57, 46.14], [8.92, -8.05, 46.03], [7.96, -9.7, 45.7], [9.87, -6.38, 45.7], [6.13, -9.06, 45.52], [1.07, -0.89, 45.52], [6.26, -12.65, 45.51], [2.93, -6.13, 45.33], [4.27, -3.82, 45.33], [4.77, -11.42, 45.18], [-2.89, -7.74, 45.18], [2.7, -12.67, 44.55], [-0.82, -6.49, 44.55], [-2.61, -9.59, 44.55], [4.49, -9.57, 44.55], [5.01, -13.97, 44.55], [1.45, -7.84, 44.54], [0.42, -11.32, 44.54], [7.5, -11.34, 44.55], [-0.87, -8.92, 43.91], [2.74, -10.24, 43.92], [9.55, -6.87, 43.76], [8.28, -9.22, 43.76], [0.94, -9.58, 43.58], [3.08, -2.05, 43.57], [4.11, -7.89, 43.57], [4.55, -3.31, 43.39], [2.64, -6.64, 43.38], [3.6, -4.97, 43.06], [0.95, -5.74, 42.96], [6.24, -4.21, 42.96], [5.6, -9.99, 42.97], [-3.73, -9.18, 42.97], [6.26, -12.65, 42.86], [5.3, -14.31, 42.53], [7.21, -10.99, 42.53], [3.47, -13.67, 42.35], [-1.59, -5.5, 42.35], [8.91, -8.04, 42.34], [0.27, -10.74, 42.16], [1.61, -8.42, 42.16], [7.43, -6.82, 42.01], [-0.23, -3.13, 42.01], [5.36, -8.07, 41.37], [1.84, -1.88, 41.37], [0.05, -4.98, 41.38], [7.15, -4.97, 41.38], [7.67, -9.36, 41.38], [4.11, -3.24, 41.37], [3.08, -6.71, 41.37], [10.16, -6.73, 41.38], [1.79, -4.31, 40.74], [5.4, -5.64, 40.75], [6.89, -11.48, 40.59], [5.62, -13.83, 40.59], [3.6, -4.97, 40.41], [0.42, -6.66, 40.4], [1.45, -12.5, 40.4], [1.89, -7.92, 40.22], [-0.02, -11.24, 40.21], [0.94, -9.58, 40.0], [-1.72, -10.33, 39.79], [3.6, -8.82, 39.77], [8.25, -5.32, 39.82], [-1.05, -4.63, 39.82], [8.92, -8.05, 39.79], [7.99, -9.75, 39.36], [9.83, -6.35, 39.36], [6.17, -9.03, 39.16], [1.02, -0.92, 39.17], [6.25, -12.66, 39.11], [2.97, -6.14, 38.93], [4.24, -3.8, 38.94], [4.75, -11.4, 38.88], [-2.87, -7.76, 38.89], [2.74, -12.62, 38.29], [-0.87, -6.55, 38.29], [-2.65, -9.56, 38.27], [4.53, -9.6, 38.26], [5.0, -13.94, 38.18], [1.46, -7.87, 38.24], [0.42, -11.27, 38.24], [7.5, -11.37, 38.18], [-0.89, -8.96, 37.49], [2.76, -10.2, 37.49], [9.11, -6.76, 37.58], [8.68, -9.33, 37.57], [0.94, -9.57, 37.02], [2.98, -2.07, 37.24], [4.22, -7.88, 37.21], [4.5, -3.09, 37.03], [2.7, -6.84, 37.03], [3.6, -4.97, 36.57], [0.95, -5.6, 36.82], [6.25, -4.34, 36.81], [5.68, -9.94, 36.68], [-3.81, -9.23, 36.71], [6.27, -12.66, 36.46], [5.46, -14.31, 35.84], [7.07, -11.0, 35.85], [3.47, -13.62, 35.45], [-1.58, -5.54, 35.48], [8.9, -8.04, 36.17], [0.29, -10.94, 35.9], [1.6, -8.2, 35.9], [7.18, -6.89, 35.73], [0.01, -3.06, 35.76], [5.32, -8.45, 34.87], [1.87, -1.52, 34.94], [0.14, -4.83, 35.38], [7.05, -5.11, 35.37], [7.83, -9.22, 35.08], [3.76, -3.14, 35.03], [3.45, -6.78, 34.99], [10.0, -6.88, 35.11], [1.64, -4.87, 34.18], [5.55, -5.09, 34.17], [6.17, -11.06, 34.32], [-4.26, -8.18, 34.32], [3.6, -4.96, 34.57]], "relaxed_positions_A": [[-0.0, -8.19, 6.78], [-1.78, -7.16, 8.57], [-0.01, -8.19, 10.36], [-1.77, -7.17, 13.84], [0.0, -8.19, 15.64], [-1.77, -7.17, 17.43], [0.0, -8.19, 20.96], [-1.77, -7.17, 22.76], [0.0, -8.19, 24.55], [-1.78, -7.17, 28.04], [-0.01, -8.19, 29.85], [-1.78, -7.15, 31.65], [-1.78, -5.12, 6.78], [7.08, -10.24, 8.57], [-1.78, -5.12, 10.36], [7.09, -10.24, 13.84], [-1.77, -5.12, 15.64], [7.09, -10.24, 17.43], [-1.77, -5.12, 20.96], [7.09, -10.24, 22.76], [-1.77, -5.12, 24.55], [7.1, -10.24, 28.01], [-1.78, -5.12, 29.82], [7.11, -10.21, 31.61], [5.31, -11.26, 6.78], [3.54, -10.24, 8.57], [5.31, -11.26, 10.36], [3.55, -10.24, 13.84], [5.32, -11.26, 15.64], [3.55, -10.24, 17.43], [5.32, -11.26, 20.96], [3.55, -10.24, 22.76], [5.32, -11.26, 24.55], [3.55, -10.23, 28.04], [5.33, -11.24, 29.83], [3.57, -10.22, 31.64], [3.54, -8.19, 6.78], [1.77, -7.16, 8.57], [3.54, -8.19, 10.36], [1.77, -7.17, 13.84], [3.55, -8.19, 15.64], [1.77, -7.17, 17.43], [3.55, -8.19, 20.96], [1.77, -7.17, 22.76], [3.55, -8.19, 24.55], [1.75, -7.17, 28.04], [3.54, -8.19, 29.82], [1.76, -7.18, 31.63], [1.77, -5.12, 6.78], [-0.01, -4.09, 8.57], [1.77, -5.12, 10.36], [0.0, -4.09, 13.84], [1.77, -5.12, 15.64], [0.0, -4.09, 17.43], [1.77, -5.12, 20.96], [0.0, -4.09, 22.76], [1.77, -5.12, 24.55], [0.0, -4.09, 28.03], [1.75, -5.13, 29.84], [-0.04, -4.09, 31.61], [-0.0, -2.05, 6.78], [8.86, -7.16, 8.57], [-0.01, -2.05, 10.36], [8.86, -7.17, 13.84], [0.0, -2.05, 15.64], [8.86, -7.17, 17.43], [0.0, -2.05, 20.96], [8.86, -7.17, 22.76], [0.0, -2.05, 24.55], [8.89, -7.15, 28.01], [-0.01, -2.04, 29.83], [8.86, -7.15, 31.62], [7.09, -8.19, 6.78], [5.31, -7.16, 8.57], [7.09, -8.19, 10.36], [5.32, -7.17, 13.84], [7.09, -8.19, 15.64], [5.32, -7.17, 17.43], [7.09, -8.19, 20.96], [5.32, -7.17, 22.76], [7.09, -8.19, 24.55], [5.32, -7.16, 28.02], [7.12, -8.19, 29.79], [5.35, -7.19, 31.57], [5.31, -5.12, 6.78], [3.54, -4.09, 8.57], [5.31, -5.12, 10.36], [3.55, -4.09, 13.84], [5.32, -5.12, 15.64], [3.55, -4.09, 17.43], [5.32, -5.12, 20.96], [3.55, -4.09, 22.76], [5.32, -5.12, 24.55], [3.55, -4.1, 28.06], [5.36, -5.12, 29.83], [3.56, -4.13, 31.58], [3.54, -2.05, 6.78], [1.77, -1.02, 8.57], [3.54, -2.05, 10.36], [1.77, -1.02, 13.84], [-1.77, -11.26, 15.64], [1.77, -1.02, 17.43], [-1.77, -11.26, 20.96], [1.77, -1.02, 22.76], [-1.77, -11.26, 24.55], [-3.53, -10.22, 28.06], [-1.75, -11.25, 29.85], [-3.55, -10.22, 31.6], [-3.55, -8.19, 6.78], [5.31, -13.31, 8.57], [-3.55, -8.19, 10.36], [5.32, -13.31, 13.84], [-3.55, -8.19, 15.64], [5.32, -13.31, 17.43], [-3.55, -8.19, 20.96], [5.32, -13.31, 22.76], [-3.55, -8.19, 24.55], [5.34, -13.29, 28.03], [-3.55, -8.15, 29.85], [5.32, -13.26, 31.65], [8.86, -5.12, 6.78], [7.08, -4.09, 8.57], [8.86, -5.12, 10.36], [7.09, -4.09, 13.84], [3.55, -14.33, 15.64], [7.09, -4.09, 17.43], [3.55, -14.33, 20.96], [7.09, -4.09, 22.76], [3.55, -14.33, 24.55], [1.79, -13.29, 28.04], [3.58, -14.32, 29.82], [1.82, -13.3, 31.61], [1.77, -11.26, 6.78], [-0.01, -10.24, 8.57], [1.77, -11.26, 10.36], [0.0, -10.24, 13.84], [1.77, -11.26, 15.64], [0.0, -10.24, 17.43], [1.77, -11.26, 20.96], [0.0, -10.24, 22.76], [1.77, -11.26, 24.55], [0.0, -10.23, 28.05], [1.78, -11.24, 29.84], [0.01, -10.23, 31.66], [0.88, -7.17, 53.72], [0.99, -12.03, 53.71], [2.01, -7.93, 52.57], [-0.16, -11.28, 52.57], [0.92, -9.6, 52.25], [-1.81, -10.29, 52.74], [3.65, -8.93, 52.73], [3.85, -14.51, 53.07], [-1.99, -4.66, 53.08], [8.89, -8.05, 52.49], [7.97, -9.59, 51.93], [9.84, -6.52, 51.93], [6.2, -9.13, 52.08], [0.96, -0.86, 52.1], [6.26, -12.67, 51.24], [2.8, -6.38, 51.71], [4.37, -3.65, 51.74], [5.0, -11.48, 51.94], [-3.13, -7.72, 51.95], [2.78, -12.58, 52.04], [-0.93, -6.6, 52.08], [-2.65, -9.72, 51.08], [4.49, -9.5, 51.07], [4.87, -13.95, 50.83], [1.15, -7.75, 50.79], [0.66, -11.45, 50.78], [-3.0, -5.24, 50.83], [-0.99, -9.01, 50.42], [2.82, -10.2, 50.42], [9.47, -6.86, 50.0], [8.34, -9.25, 50.0], [0.91, -9.6, 49.98], [3.03, -2.09, 50.07], [4.15, -7.92, 50.05], [4.57, -3.43, 49.84], [2.56, -6.64, 49.8], [3.59, -5.02, 49.55], [0.98, -5.64, 49.35], [6.21, -4.33, 49.35], [5.67, -10.05, 49.5], [-3.81, -9.17, 49.51], [6.27, -12.67, 49.25], [5.21, -14.38, 48.84], [7.29, -10.94, 48.84], [3.48, -13.67, 48.66], [-1.6, -5.51, 48.67], [8.91, -8.05, 48.55], [0.19, -10.65, 48.51], [1.71, -8.46, 48.56], [7.42, -6.84, 48.28], [-0.23, -3.13, 48.29], [5.3, -8.08, 47.8], [1.9, -1.88, 47.8], [0.07, -5.01, 47.77], [7.12, -4.95, 47.77], [7.61, -9.34, 47.71], [4.11, -3.26, 47.76], [3.09, -6.7, 47.75], [10.22, -6.77, 47.71], [1.79, -4.32, 47.1], [5.4, -5.64, 47.11], [6.89, -11.49, 46.96], [5.61, -13.83, 46.95], [3.59, -4.98, 46.77], [0.42, -6.67, 46.76], [1.45, -12.51, 46.76], [1.89, -7.92, 46.58], [-0.02, -11.25, 46.58], [0.94, -9.59, 46.25], [-1.71, -10.35, 46.15], [3.58, -8.82, 46.15], [8.26, -5.39, 46.16], [-1.07, -4.58, 46.16], [8.92, -8.05, 46.05], [7.96, -9.71, 45.72], [9.87, -6.39, 45.72], [6.13, -9.07, 45.54], [1.06, -0.9, 45.54], [6.25, -12.66, 45.53], [2.92, -6.14, 45.35], [4.27, -3.82, 45.35], [4.77, -11.43, 45.2], [-2.89, -7.74, 45.2], [2.7, -12.68, 44.57], [-0.82, -6.49, 44.57], [-2.61, -9.59, 44.57], [4.48, -9.58, 44.57], [5.01, -13.97, 44.57], [1.45, -7.85, 44.56], [0.42, -11.32, 44.56], [7.5, -11.34, 44.57], [-0.87, -8.92, 43.93], [2.74, -10.25, 43.94], [9.55, -6.88, 43.79], [8.27, -9.23, 43.78], [0.94, -9.59, 43.6], [3.08, -2.06, 43.59], [4.11, -7.9, 43.59], [4.55, -3.32, 43.41], [2.64, -6.64, 43.41], [3.59, -4.98, 43.08], [0.95, -5.75, 42.98], [6.24, -4.21, 42.98], [5.6, -9.99, 42.99], [-3.73, -9.19, 42.99], [6.26, -12.66, 42.88], [5.3, -14.32, 42.55], [7.21, -11.0, 42.55], [3.47, -13.67, 42.37], [-1.6, -5.5, 42.37], [8.91, -8.05, 42.36], [0.27, -10.75, 42.18], [1.61, -8.43, 42.18], [7.43, -6.82, 42.03], [-0.23, -3.14, 42.03], [5.36, -8.07, 41.4], [1.84, -1.89, 41.4], [0.05, -4.99, 41.4], [7.14, -4.97, 41.4], [7.67, -9.37, 41.4], [4.11, -3.24, 41.39], [3.08, -6.72, 41.39], [10.16, -6.74, 41.4], [1.79, -4.32, 40.76], [5.4, -5.64, 40.77], [6.89, -11.49, 40.61], [5.61, -13.83, 40.61], [3.59, -4.98, 40.43], [0.42, -6.67, 40.42], [1.45, -12.51, 40.42], [1.89, -7.92, 40.24], [-0.02, -11.25, 40.23], [0.94, -9.58, 40.0], [-1.71, -10.33, 39.8], [3.59, -8.83, 39.79], [8.25, -5.33, 39.84], [-1.06, -4.63, 39.84], [8.92, -8.05, 39.79], [7.99, -9.76, 39.38], [9.84, -6.35, 39.38], [6.17, -9.03, 39.18], [1.02, -0.92, 39.18], [6.25, -12.66, 39.15], [2.96, -6.15, 38.96], [4.25, -3.8, 38.97], [4.75, -11.4, 38.91], [-2.87, -7.77, 38.92], [2.75, -12.63, 38.3], [-0.87, -6.54, 38.3], [-2.65, -9.56, 38.29], [4.53, -9.6, 38.28], [5.02, -13.92, 38.18], [1.46, -7.87, 38.25], [0.43, -11.29, 38.26], [7.48, -11.39, 38.18], [-0.89, -8.96, 37.5], [2.77, -10.21, 37.5], [9.14, -6.75, 37.58], [8.66, -9.34, 37.58], [0.94, -9.58, 37.05], [2.98, -2.07, 37.27], [4.22, -7.88, 37.24], [4.51, -3.11, 37.06], [2.69, -6.84, 37.05], [3.6, -4.97, 36.59], [0.93, -5.62, 36.81], [6.27, -4.33, 36.81], [5.67, -9.96, 36.7], [-3.8, -9.21, 36.71], [6.27, -12.67, 36.35], [5.47, -14.33, 35.8], [7.05, -10.99, 35.81], [3.49, -13.66, 35.42], [-1.61, -5.52, 35.44], [8.9, -8.05, 36.19], [0.28, -10.94, 35.93], [1.61, -8.22, 35.92], [7.18, -6.87, 35.79], [-0.0, -3.09, 35.83], [5.29, -8.43, 34.93], [1.87, -1.56, 34.98], [0.14, -4.84, 35.38], [7.05, -5.11, 35.37], [7.81, -9.18, 35.08], [3.79, -3.15, 35.06], [3.42, -6.77, 35.02], [10.02, -6.94, 35.1], [1.66, -4.81, 34.18], [5.54, -5.14, 34.16], [6.13, -10.99, 34.29], [-4.26, -8.25, 34.27], [3.6, -4.95, 34.59]], "largest_force_eV_per_A": 0.079}, "notes_on_the_results": {"warnings": ["SrTa₄O₁₁'s bare levels, and so the dipole, are those of its partly filled plane, and may be far from a real surface's. So may the line-up, where the crystals hardly bond.", "Alone, the slab of SrTa₄O₁₁ has rearranged, moving an atom of O by 2.8 Å. Its bare levels are that slab's, and the work is measured against it.", "The joined cell is the search's own, and wasn't started again from the lower bare film, so it may not be the lowest. A lower one would have a higher work, and could have another line-up and dipole.", "The comparison with measurements had each search's own bare slabs and joined cell, so it doesn't test a work that is found this way."], "why_null": "Values of valence_offset_eV, conduction_offset_eV, work_of_separation_J_per_m2, interface_dipole_eV and alignment that aren't known to be sound are left out."}, "run_times": ["structure search with the learned potential PET-MAD and D3 (336 atoms): 1,158 s on 16 vCPUs (AMD EPYC).", "r²SCAN+rVV10 potentials and edges of a bulk crystal in our DFT code, 2 runs (6 to 32 atoms): 4 to 9 s each on 16 vCPUs (AMD EPYC).", "HSE06 band edges of a bulk crystal in our DFT code (6 atoms): 31 s on 16 vCPUs (Intel Xeon).", "HSE06 band edges of a bulk crystal in our DFT code (32 atoms): 24 s on 60 vCPUs (AMD EPYC).", "r²SCAN+rVV10 relaxation of a slab in our DFT code, 3 runs (336 atoms): 1,527 to 2,745 s each on 60 vCPUs (Intel Xeon).", "r²SCAN+rVV10 single point of a slab in our DFT code, 3 runs (336 atoms): 388 to 664 s each on 60 vCPUs (Intel Xeon).", "r²SCAN+rVV10 relaxation of a slab in our DFT code, 4 runs (144 to 192 atoms): 160 to 450 s each on 16 vCPUs (AMD EPYC).", "r²SCAN+rVV10 single point of a slab in our DFT code, 4 runs (144 to 192 atoms): 97 to 168 s each on 16 vCPUs (AMD EPYC).", "r²SCAN+rVV10 relaxation of the film that starts from the table's slab in our DFT code (192 atoms): 461 s on 16 vCPUs (Intel Xeon).", "r²SCAN+rVV10 single point of the film that starts from the table's slab in our DFT code (192 atoms): 126 s on 16 vCPUs (Intel Xeon).", "HSE06 band edges of MoTe₂, at listed points and over the zone, in our DFT code (6 atoms): 16 s on 16 vCPUs (AMD EPYC).", "HSE06 band edges of SrTa₄O₁₁, at listed points and over the zone, in our DFT code (32 atoms): 130 s on 16 vCPUs (Intel Xeon)."]}